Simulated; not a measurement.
{"formula": "LiLuSiO4", "space_group": "Pnma", "property": "phonon spectrum", "method": {"name": "harmonic phonons by finite displacements in r²SCAN", "program": "The DFT code for the forces and phonopy 4.13 for the interpolation, with our own scripts for the force constants and sums", "known_error": "In our tests of r²SCAN on insulators without moments, the highest optical frequency at Γ, without any longitudinal shift, was typically 1.3% from the measured one (91 crystals) and the entropy at 298 K 1.2% (62), with nine in ten within about 6 and 4%, but one soft polar mode was 30% too low."}, "notes": ["The force constants are from frozen waves at 8 distinct wavevectors, on a superlattice that is at least 9 Å across.", "The LO–TO splitting is from Born charges and ε∞ found by perturbation theory with r²SCAN.", "The optical frequencies at Γ are without the shift of the longitudinal modes.", "On a superlattice under 10 Å across the displacements may be off by 5% or more, since it has few of the long waves on which they rest.", "The sums over the modes are given whether or not the crystal survives to each temperature, and leave out anharmonicity and thermal expansion.", "An instability between the calculated wavevectors could be missed, as could a weak one to a uniform strain.", "The Debye temperature is that of a Debye spectrum with the same mean frequency, and can lie far from the usual one, which rests on the sound waves.", "The dispersion's lines are in the reciprocal axes of the conventional cell, and run from Γ up to the wave that doubles the primitive cell. A point with * is interpolated, which is least sure for the lowest branches, and can make a real mode imaginary. At ζ = 0 the longitudinal modes have their shift for that direction. On a superlattice under 10 Å across, a low mode with * can be off by half or more, as one was in our test of HfVGe.", "Wavevectors q are in the reciprocal axes of the conventional cell.", "The remaining notes are on the crystal's structure and ground state.", "The gap in r²SCAN is typically 20 to 30% too narrow, by our tests."], "structure": {"cell": {"a": 10.702, "b": 6.198, "c": 4.881}, "sites": [["Li", "4a", 0, 0, 0], ["Lu", "4c", 0.2232, 0.25, 0.4767], ["Si", "4c", 0.4129, 0.25, 0.9149], ["O", "4c", 0.0519, 0.25, 0.7158], ["O", "4c", 0.4037, 0.25, 0.2434], ["O", "8d", 0.1621, 0.545, 0.2714]], "relaxed_in": "r²SCAN", "starting_structure": "a guess, made by putting other elements into another crystal's structure, and relaxing or resizing it with learned potentials"}, "values": {"has_imaginary_modes": false, "highest_frequency_cm-1": 1077, "optical_frequencies_at_gamma_cm-1": [70, 73, 95, 101, 110, 113, 118, 120, 127, 134, 134, 162, 167, 170, 172, 174, 188, 198, 202, 203, 204, 226, 228, 229, 230, 247, 252, 260, 261, 266, 282, 289, 290, 304, 306, 316, 326, 340, 342, 349, 362, 364, 378, 392, 402, 409, 416, 432, 438, 440, 450, 466, 466, 480, 480, 525, 528, 528, 535, 553, 553, 587, 602, 620, 640, 815, 821, 822, 828, 843, 848, 849, 857, 904, 906, 925, 955, 970, 987, 992, 1049], "highest_longitudinal_frequency_at_gamma_cm-1": 1077, "frequencies_at_zone_boundary_cm-1": {"q = (1/2, 0, 0)": [43, 43, 47, 47, 88, 88, 99, 99, 106, 106, 125, 125, 134, 134, 167, 167, 174, 174, 184, 184, 197, 197, 204, 204, 227, 227, 229, 229, 259, 259, 268, 268, 286, 286, 290, 290, 317, 317, 325, 325, 341, 341, 358, 358, 373, 373, 403, 403, 422, 422, 423, 423, 447, 447, 479, 479, 480, 480, 527, 527, 534, 534, 550, 550, 596, 596, 642, 642, 817, 817, 826, 826, 845, 845, 855, 855, 905, 905, 959, 959, 984, 984, 1049, 1049], "q = (0, 1/2, 0)": [75, 75, 76, 76, 90, 90, 110, 110, 125, 125, 129, 129, 144, 144, 155, 155, 188, 188, 192, 192, 200, 200, 204, 204, 218, 218, 228, 228, 256, 256, 259, 259, 271, 271, 295, 295, 316, 316, 332, 332, 342, 342, 348, 348, 376, 376, 377, 377, 431, 431, 439, 439, 456, 456, 460, 460, 501, 501, 524, 524, 544, 544, 544, 544, 604, 604, 612, 612, 836, 836, 837, 837, 850, 850, 883, 883, 927, 927, 929, 929, 978, 978, 1009, 1009], "q = (1/2, 1/2, 0)": [75, 75, 75, 75, 97, 97, 97, 97, 132, 132, 132, 132, 147, 147, 147, 147, 192, 192, 192, 192, 200, 200, 200, 200, 218, 218, 218, 218, 264, 264, 264, 264, 281, 281, 281, 281, 327, 327, 327, 327, 343, 343, 343, 343, 378, 378, 378, 378, 434, 434, 434, 434, 459, 459, 459, 459, 510, 510, 510, 510, 544, 544, 544, 544, 608, 608, 608, 608, 836, 836, 836, 836, 863, 863, 863, 863, 929, 929, 929, 929, 997, 997, 997, 997], "q = (0, 1/2, 1/2)": [78, 78, 88, 88, 91, 91, 115, 115, 129, 129, 141, 141, 145, 145, 150, 150, 192, 192, 194, 194, 203, 203, 208, 208, 236, 236, 243, 243, 252, 252, 258, 258, 264, 264, 271, 271, 306, 306, 309, 309, 326, 326, 327, 327, 360, 360, 363, 363, 444, 444, 445, 445, 466, 466, 468, 468, 502, 502, 526, 526, 538, 538, 541, 541, 593, 593, 602, 602, 832, 832, 845, 845, 847, 847, 862, 862, 905, 905, 942, 942, 1008, 1008, 1032, 1032], "q = (0, 0, 1/2)": [81, 81, 85, 85, 98, 98, 101, 101, 114, 114, 116, 116, 135, 135, 144, 144, 161, 161, 202, 202, 207, 207, 221, 221, 222, 222, 232, 232, 242, 242, 259, 259, 266, 266, 288, 288, 306, 306, 315, 315, 333, 333, 336, 336, 342, 342, 401, 401, 443, 443, 452, 452, 458, 458, 462, 462, 485, 485, 534, 534, 537, 537, 540, 540, 585, 585, 631, 631, 817, 817, 826, 826, 845, 845, 857, 857, 910, 910, 947, 947, 1004, 1004, 1042, 1042], "q = (1/2, 1/2, 1/2)": [85, 85, 85, 85, 98, 98, 98, 98, 136, 136, 136, 136, 149, 149, 149, 149, 196, 196, 196, 196, 204, 204, 204, 204, 238, 238, 238, 238, 254, 254, 254, 254, 270, 270, 270, 270, 307, 307, 307, 307, 328, 328, 328, 328, 359, 359, 359, 359, 446, 446, 446, 446, 465, 465, 465, 465, 518, 518, 518, 518, 537, 537, 537, 537, 598, 598, 598, 598, 836, 836, 836, 836, 857, 857, 857, 857, 922, 922, 922, 922, 1022, 1022, 1022, 1022], "q = (1/2, 0, 1/2)": [88, 88, 90, 90, 92, 92, 92, 92, 116, 116, 120, 120, 131, 131, 147, 147, 160, 160, 202, 202, 211, 211, 222, 222, 224, 224, 232, 232, 235, 235, 263, 263, 265, 265, 289, 289, 306, 306, 316, 316, 331, 331, 338, 338, 341, 341, 394, 394, 443, 443, 452, 452, 462, 462, 475, 475, 476, 476, 534, 534, 537, 537, 538, 538, 585, 585, 631, 631, 817, 817, 826, 826, 845, 845, 857, 857, 926, 926, 928, 928, 1009, 1009, 1041, 1041]}, "dispersion_cm-1": {"(ζ, 0, 0)": {"ζ = 0": [0, 0, 0, 70, 73, 95, 101, 110, 113, 118, 120, 130, 134, 134, 162, 167, 170, 174, 179, 188, 198, 202, 203, 204, 228, 229, 230, 234, 252, 260, 261, 266, 282, 286, 290, 304, 306, 316, 326, 334, 340, 342, 349, 362, 364, 386, 402, 405, 409, 416, 432, 438, 440, 450, 466, 480, 480, 489, 525, 528, 528, 535, 553, 555, 587, 602, 640, 644, 815, 821, 822, 828, 843, 849, 850, 857, 904, 906, 955, 969, 970, 992, 1049, 1049], "ζ = 1/4*": [24, 25, 39, 65, 68, 96, 100, 107, 107, 116, 120, 131, 132, 132, 164, 168, 171, 174, 180, 187, 197, 200, 203, 204, 228, 229, 229, 231, 255, 261, 264, 268, 284, 286, 288, 300, 310, 318, 324, 331, 340, 341, 352, 362, 365, 382, 402, 404, 413, 417, 428, 433, 443, 449, 470, 480, 480, 486, 526, 528, 530, 536, 552, 552, 590, 600, 641, 644, 816, 819, 824, 828, 844, 847, 852, 857, 904, 905, 956, 963, 977, 990, 1049, 1049], "ζ = 1/2": [43, 43, 47, 47, 88, 88, 99, 99, 106, 106, 125, 125, 134, 134, 167, 167, 174, 174, 184, 184, 197, 197, 204, 204, 227, 227, 229, 229, 259, 259, 268, 268, 286, 286, 290, 290, 317, 317, 325, 325, 341, 341, 358, 358, 373, 373, 403, 403, 422, 422, 423, 423, 447, 447, 479, 479, 480, 480, 527, 527, 534, 534, 550, 550, 596, 596, 642, 642, 817, 817, 826, 826, 845, 845, 855, 855, 905, 905, 959, 959, 984, 984, 1049, 1049]}, "(0, ζ, 0)": {"ζ = 0": [0, 0, 0, 70, 73, 95, 110, 113, 118, 120, 127, 134, 134, 134, 162, 170, 171, 172, 174, 188, 202, 203, 204, 215, 226, 228, 229, 230, 247, 252, 261, 266, 271, 282, 289, 290, 304, 306, 316, 326, 342, 349, 362, 364, 368, 378, 392, 402, 409, 416, 438, 440, 450, 466, 466, 468, 480, 520, 525, 528, 528, 535, 553, 553, 587, 602, 620, 640, 821, 822, 828, 843, 848, 849, 857, 904, 906, 925, 934, 955, 970, 987, 992, 1049], "ζ = 1/4*": [38, 42, 72, 77, 93, 100, 102, 109, 113, 116, 117, 137, 140, 144, 166, 174, 175, 176, 177, 184, 199, 199, 205, 221, 223, 224, 227, 228, 248, 255, 257, 263, 273, 281, 293, 294, 304, 311, 315, 332, 346, 354, 355, 359, 369, 370, 387, 392, 415, 430, 436, 440, 455, 462, 462, 465, 486, 517, 521, 526, 537, 538, 550, 550, 592, 604, 616, 628, 826, 828, 835, 845, 846, 853, 861, 900, 909, 925, 931, 949, 972, 984, 995, 1033], "ζ = 1/2": [75, 75, 76, 76, 90, 90, 110, 110, 125, 125, 129, 129, 144, 144, 155, 155, 188, 188, 192, 192, 200, 200, 204, 204, 218, 218, 228, 228, 256, 256, 259, 259, 271, 271, 295, 295, 316, 316, 332, 332, 342, 342, 348, 348, 376, 376, 377, 377, 431, 431, 439, 439, 456, 456, 460, 460, 501, 501, 524, 524, 544, 544, 544, 544, 604, 604, 612, 612, 836, 836, 837, 837, 850, 850, 883, 883, 927, 927, 929, 929, 978, 978, 1009, 1009]}, "(0, 0, ζ)": {"ζ = 0": [0, 0, 0, 70, 73, 95, 101, 110, 113, 118, 120, 127, 134, 134, 162, 167, 170, 172, 174, 192, 198, 203, 204, 221, 226, 228, 229, 230, 247, 252, 260, 261, 273, 282, 289, 290, 304, 316, 316, 326, 340, 342, 349, 364, 378, 391, 392, 409, 416, 432, 436, 438, 440, 450, 466, 480, 480, 495, 525, 528, 535, 540, 553, 553, 587, 620, 634, 640, 815, 821, 822, 828, 844, 848, 849, 857, 904, 906, 925, 970, 987, 992, 1009, 1077], "ζ = 1/4*": [47, 48, 77, 82, 87, 96, 100, 106, 108, 115, 121, 126, 127, 137, 152, 153, 168, 170, 195, 205, 206, 208, 209, 215, 219, 224, 233, 242, 243, 251, 254, 254, 262, 271, 291, 291, 296, 309, 320, 325, 336, 342, 343, 351, 354, 362, 388, 422, 425, 439, 441, 442, 454, 455, 471, 472, 472, 493, 532, 534, 536, 538, 543, 547, 581, 605, 632, 638, 815, 820, 823, 828, 844, 847, 852, 857, 908, 911, 927, 973, 995, 998, 1013, 1064], "ζ = 1/2": [81, 81, 85, 85, 98, 98, 101, 101, 114, 114, 116, 116, 135, 135, 144, 144, 161, 161, 202, 202, 207, 207, 221, 221, 222, 222, 232, 232, 242, 242, 259, 259, 266, 266, 288, 288, 306, 306, 315, 315, 333, 333, 336, 336, 342, 342, 401, 401, 443, 443, 452, 452, 458, 458, 462, 462, 485, 485, 534, 534, 537, 537, 540, 540, 585, 585, 631, 631, 817, 817, 826, 826, 845, 845, 857, 857, 910, 910, 947, 947, 1004, 1004, 1042, 1042]}}, "density_of_states": {"bin_width_cm-1": 100, "percent_of_modes": [7, 16, 19, 14, 11, 10, 3, 0, 10, 6, 3]}, "mean_frequency_cm-1": 420, "mean_frequency_by_element_cm-1": {"Li": 289, "Lu": 136, "Si": 589, "O": 481}, "debye_temperature_of_the_mean_frequency_K": 805, "widest_gap_cm-1": 171, "branch_groups": [{"branches": 64, "range_cm-1": [0, 555], "kinetic_energy_percent": {"O": 53, "Lu": 19, "Li": 18}}, {"branches": 4, "range_cm-1": [580, 644], "kinetic_energy_percent": {"O": 81, "Si": 15}}, {"branches": 16, "range_cm-1": [815, 1077], "kinetic_energy_percent": {"O": 68, "Si": 32}}], "zero_point_energy_meV_per_atom": 78.0, "vibrational_free_energy_meV_per_atom": {"50 K": 78, "100 K": 76, "200 K": 68, "298 K": 53, "600 K": -28, "1000 K": -188}, "vibrational_entropy_J_per_K_mol_atoms": {"50 K": 1.2, "100 K": 4.5, "200 K": 11.8, "298 K": 18.1, "600 K": 32.3, "1000 K": 44.2}, "isochoric_heat_capacity_J_per_K_mol_atoms": {"50 K": 2.7, "100 K": 7.3, "200 K": 13.9, "298 K": 17.7, "600 K": 22.4, "1000 K": 23.9}, "isochoric_specific_heat_at_298_K_J_per_g_K": 0.452, "mean_on_site_force_constant_N_per_m": {"Li": 40, "Lu": 266, "Si": 742, "O": 283}, "rms_displacement_along_one_axis_at_298_K_Å": {"Li": 0.155, "Lu": 0.067, "Si": 0.068, "O": 0.086}, "rms_displacement_along_one_axis_at_0_K_Å": {"Li": 0.101, "Lu": 0.03, "Si": 0.041, "O": 0.056}, "rms_displacement_by_axis_at_298_K_Å": {"Li": {"a": 0.15, "b": 0.154, "c": 0.161}, "Lu": {"a": 0.068, "b": 0.064, "c": 0.07}, "Si": {"a": 0.066, "b": 0.071, "c": 0.066}, "O": {"a": 0.085, "b": 0.091, "c": 0.083}}}, "ground_state": {"method": "r²SCAN", "program": "dft", "energy_above_hull_meV_per_atom": 0, "magnetic_order": "none"}, "notes_on_the_results": {"notes": ["The zone's boundary is listed only where a wave doubles the cell. The softest mode there has 70% of its kinetic energy on Lu and 20% on O, and moves the atoms mostly along c."]}, "run_times": {"this_property": ["r²SCAN single point, 31 runs (28 atoms, 32 k-points): 27 to 47 s each on 4 vCPUs (Intel Xeon), summing to 20 min.", "r²SCAN single point, 84 runs (56 atoms, 16 k-points): 10 to 46 s each on 16 vCPUs, summing to 30 min.", "r²SCAN DFPT permittivity and Born charges with their ground state (28 atoms, 36 k-points, further k-points of its own for the field's response): 27 s on 16 vCPUs (Intel Xeon).", "phonopy, phonon spectrum and thermal properties from given force constants (28 atoms): 6 s on 4 vCPUs (AMD EPYC).", "phonopy, phonon density of states from given force constants (28 atoms): 3 s on 4 vCPUs (AMD EPYC).", "phonopy, phonon dispersion from given force constants (28 atoms): 2 s on 4 vCPUs (AMD EPYC).", "Together these used 9.5 vCPU-hours."]}}